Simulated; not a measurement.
{"material": "Fm-3m YSb(100) on F-43m LiZnN(100)", "family": "metals on semiconductors and insulators", "design": {"substrate": "LiZnN", "film": "YSb", "fit": 1}, "method": "One abrupt interface between two stoichiometric slabs in vacuum, at 0 K, with the film strained to the substrate. Indices are on the axes of each space group's standard setting. Each crystal was relaxed beforehand in r²SCAN+rVV10 in VASP. The learned potential PET-MAD ranked its faces and endings, and with D3 chose the arrangement, and but for magnetic metals and some other magnets set the film's thinning and inner displacements and each slab's far face, which DFT holds as they are. r²SCAN+rVV10 in our DFT code (PAW, 480 eV, dipole correction) relaxed up to 6 Å on each side of the interface, and the same atoms of each slab alone, for up to three pairs of endings. The values are those of the pair with the highest work of separation less the cost of its two cuts, which is the potential's less what the bare slabs gain in DFT. Band edges are those of the unstrained bulk crystals in HSE06, plus any spin–orbit shift from r²SCAN in VASP, lined up by the atoms' potentials in each slab's middle, and followed to the interface along any field there.", "check_against_measurements": {"summary": "The barriers were compared with published measurements on 249 pairs, whatever face was measured and with a pair's two barriers related by its measured gap, and were 0.45 eV off for electrons and 0.53 for holes (root mean square), with the largest misses on wide gaps. Their differences between two substrates under one metal beat predicting none, though for electrons only narrowly without the gaps of over 5 eV, but those between two metals on one substrate didn't: they were 0.44 eV off against 0.38, though 70% of those measured at 0.2 eV or more had the right sign. The works were compared with those of 62 pairs, mostly from liquid drops on ceramics or glass and then raised by 28% (the median by which the solid metals' calculated surface energies exceed their liquids' measured surface tensions), and were 0.76 J/m² too high on average, most of all on nitrides, SiC and diamond, and their differences were worse than predicting none (1.04 against 0.54 J/m²). The dipole is unchecked. Where two metals' barriers were calculated to differ by 0.65 eV or more, the measured difference was typically a third of that, so a ranking of metals is the calculation's, and may not hold in real contacts. The 25 electron barriers that were calculated at 0.6 eV or less, with 1.5 eV or more for holes, were 0.5 eV too low on average. About a fifth of the library was added after this comparison: most of its magnets, ordered alloys and semimetals, every crystal of over 24 atoms, and those with Pr, Nd or a noble gas. Eleven electron barriers with those metals, seven of them Cr's, were then 0.77 eV off, or 0.43 without Cr on BN, which was 2.2 eV too low. Three more were stopped unfinished.", "properties": {"electron barrier": {"bar": "missed, with an error in a change of substrate of 0.63 eV, against a bar of 0.40 and 1.31 for predicting no change", "least_change_taken_as_resolved": "0.65 eV"}, "hole barrier": {"bar": "missed, with an error in a change of substrate of 0.80 eV, against a bar of 0.40 and 1.71 for predicting no change", "least_change_taken_as_resolved": "0.8 eV"}}, "failed": {"a barrier's change between two metals on one substrate": "an error of 0.44 eV, against a bar of 0.40 and 0.38 for predicting no change", "work of separation": "an error in a change of 1.04 J/m², against a bar of 0.45 and 0.54 for predicting no change"}}, "known_limit": "Against measurements of liquid metals on crystals with a gap, this method's works of separation did worse than predicting no change. They are those of ideal, clean faces, and can be many times the measured ones, above all on diamond, SiC and nitrides. Our DFT code often warns that a k-mesh, which is shifted off Γ, lacks the crystal's symmetry. For 107 bulk crystals with that warning, the HSE06 gaps were within 0.1 eV of VASP's. Its effect on the slabs is untested.", "warnings": ["Nothing tests how far the two crystals would react in time, or whether this interface could be grown. Other faces, endings or oxygen contents can give very different values."], "caution": "Some of these results are doubtful; see the notes after them.", "substrate": {"formula": "LiZnN", "space_group": "F-43m", "lattice_lengths_A": [4.86, 4.86, 4.86], "face": "(100)", "cells_in_the_ending": 2, "outer_planes_before_relaxing": "LiZn, N₂ at 1.2 Å, Li₂Zn₂ at 2.4 Å", "on_the_relaxed_bare_face": "each element's outermost atom lies at a depth of 0.0 Å for Zn, 0.4 Å for N and 0.5 Å for Li", "hse06_gap_eV": 1.9, "r2scan_rvv10_gap_without_spin_orbit_coupling_eV": 1.03, "spin_orbit_coupling_included": true, "bare_ionisation_energy_eV": 4.59, "bare_electron_affinity_eV": 2.69}, "film": {"formula": "YSb", "space_group": "Fm-3m", "lattice_lengths_A": [6.192, 6.192, 6.192], "face": "(100)", "cells_in_the_ending": 1, "outer_planes_before_relaxing": "YSb, YSb at 3.1 Å", "on_the_relaxed_bare_face": "each element's outermost atom lies at a depth of 0.0 Å for Sb and 0.2 Å for Y", "note": "The lattice lengths are the unstrained crystal's, and the bare levels the strained film's.", "bare_work_function_eV": 4.08}, "fit": "5 cells of YSb(100) on 8 of LiZnN(100), with [031] along [010], in 94.5 Å² and 256 atoms; the film is strained by −0.7% and −0.7% in the plane and +0.4% along its normal", "values": {"electron_barrier_eV": 1.15, "hole_barrier_eV": 0.75, "work_of_separation_J_per_m2": 1.05, "shortest_distance_across_A": 2.15, "interface_dipole_eV": 0.24}, "standard_errors": {"electron_barrier_eV": 0.05, "hole_barrier_eV": 0.05, "interface_dipole_eV": 0.05}, "definitions": {"electron_barrier_eV": "The substrate's conduction edge less the Fermi level.", "hole_barrier_eV": "The Fermi level less the substrate's valence edge.", "work_of_separation_J_per_m2": "The energy to part the interface into two relaxed slabs, with the film still strained.", "shortest_distance_across_A": "The shortest distance between an atom of the substrate and one of the film.", "interface_dipole_eV": "How far joining raises the film's levels against the substrate's, from where a common vacuum level puts them.", "standard_errors": "Rough allowances for tied endings, a field in a slab, charge in r²SCAN's bands or a semimetal's gap on the k-mesh. They aren't statistical, and leave out the method's own error."}, "search": ["the learned potential PET-MAD, with D3's dispersion, relaxed 32 placings, and has a work of separation of 1.24 J/m² for this one", "LiZnN(100) is made neutral by a partly filled outer plane, and ends, before relaxing and in 2 cells of its face, in LiZn, N₂ at 1.2 Å, Li₂Zn₂ at 2.4 Å", "YSb ends, before relaxing and in one cell of its face, in YSb, YSb at 3.1 Å"], "other_endings": [], "bonding": "shortest distance across 2.15 Å (Y–N, the film's atom first); contacts within 1.17 times their covalent radii and 0.7 Å of both atoms' shortest: Y–N 4.2 per nm² at 2.15–2.74 Å, Sb–Li 4.2 per nm² at 2.56–2.85 Å, Sb–Zn 4.2 per nm² at 2.61–2.79 Å, Y–Li 3.2 per nm² at 2.77–3.22 Å, Y–Zn 5.3 per nm² at 3.09–3.43 Å", "structure": {"cell_A": [[-6.873, 6.873, 0.0], [-6.873, -6.873, 0.0], [0.0, 0.0, 48.0]], "symbols": "Li Zn N N Li Zn Li Zn N N Li Zn Li Zn N N Li Zn Li Zn N N Li Zn Li Zn N N Li Zn Li Zn N N Li Zn Li Zn N N Li Zn Li Zn N N Li Zn Li Zn N N Li Zn Li Zn N N Li Zn Li Zn N N Li Zn Li Zn N N Li Zn Li Zn N N Li Zn Li Zn N N Li Zn Li Zn N N Li Zn Li Zn N N Li Zn Li Zn N N Li Zn Li Zn N N Li Zn Li Zn N N Li Zn Li Zn N N Li Zn Li Zn N N Li Zn Li Zn N N Li Zn Li Zn N N Li Zn Li Zn N N Li Zn Li Zn N N Li Zn Li Zn N N Li Zn Li Zn N N Li Zn Li Zn N N Li Zn Li Zn N N Li Zn Li Zn N N Li Zn Li Zn N N Li Zn Li Zn N N Li Zn Li Zn N N Li Zn Li Zn N N Li Zn Li Zn N N Li Zn Li Zn N N Li Zn Y Sb Y Sb Y Sb Y Sb Y Sb Y Sb Y Sb Y Sb Y Sb Y Sb Y Sb Y Sb Y Sb Y Sb Y Sb Y Sb Y Sb Y Sb Y Sb Y Sb", "substrate_atoms": 216, "positions_from_the_learned_potential_A": [[-9.46, -1.72, 7.4], [-6.84, 3.43, 7.68], [-8.6, -3.43, 8.27], [-5.16, 3.44, 8.44], [-6.68, -3.44, 9.92], [-11.95, -1.72, 9.42], [-10.27, -3.44, 9.35], [-8.48, -1.72, 9.61], [-6.86, 5.16, 10.88], [-10.26, -1.72, 10.74], [-12.01, -1.72, 11.96], [-10.3, -3.44, 11.94], [-8.6, -1.72, 12.02], [-6.88, -3.44, 12.13], [-5.15, 3.44, 13.24], [-8.59, -3.44, 13.24], [-10.31, -0.0, 14.45], [-8.59, -1.72, 14.45], [-6.87, -0.0, 14.45], [-5.15, 5.15, 14.45], [-10.31, -1.72, 15.67], [-6.87, -1.72, 15.67], [-8.59, -1.72, 16.88], [-6.87, -0.0, 16.88], [-12.03, -1.72, 16.88], [-10.31, -0.0, 16.88], [-8.59, -0.0, 18.1], [-12.03, -0.0, 18.1], [-6.87, -3.44, 19.31], [-12.03, -1.72, 19.31], [-10.31, -3.44, 19.31], [-8.59, -1.72, 19.31], [-6.87, -1.72, 20.53], [-10.31, -1.72, 20.53], [-5.15, 5.15, 21.74], [-10.31, -3.44, 21.74], [-8.59, -1.72, 21.74], [-6.87, -3.44, 21.74], [-5.15, 3.44, 22.96], [-8.59, -3.44, 22.96], [-3.44, 3.43, 24.19], [-8.59, -1.72, 24.12], [-6.88, -3.44, 24.22], [-5.17, 5.15, 24.15], [-10.33, -1.71, 25.32], [-6.89, -1.7, 25.37], [-8.65, -1.78, 26.42], [-6.79, -3.38, 26.7], [-5.22, 5.03, 26.55], [-3.51, 3.37, 26.61], [-8.62, -3.43, 27.56], [-5.15, 3.27, 27.63], [-5.05, 4.7, 28.77], [-8.57, -1.9, 28.79], [-2.58, 1.72, 7.4], [-6.84, -0.0, 7.68], [-1.73, 0.0, 8.27], [-5.16, 0.0, 8.44], [-13.55, 0.0, 9.92], [-5.08, 1.72, 9.42], [-3.4, 0.0, 9.35], [-8.48, -5.15, 9.61], [-6.86, 1.72, 10.88], [-3.39, 1.72, 10.74], [-5.14, 1.72, 11.96], [-3.42, -0.0, 11.94], [-1.72, 1.72, 12.02], [-0.0, -0.0, 12.13], [-5.15, -0.0, 13.24], [-1.72, 0.0, 13.24], [-3.44, 3.44, 14.45], [-1.72, 1.72, 14.45], [-6.87, -3.44, 14.45], [-5.15, 1.72, 14.45], [-3.44, 1.72, 15.67], [-6.87, -5.15, 15.67], [-1.72, 1.72, 16.88], [-6.87, -3.44, 16.88], [-5.15, 1.72, 16.88], [-3.44, 3.44, 16.88], [-8.59, -3.44, 18.1], [-5.15, 3.44, 18.1], [0.0, 0.0, 19.31], [-5.15, 1.72, 19.31], [-3.44, 0.0, 19.31], [-1.72, 1.72, 19.31], [-6.87, -5.15, 20.53], [-3.44, 1.72, 20.53], [-5.15, 1.72, 21.74], [-3.44, -0.0, 21.74], [-1.72, 1.72, 21.74], [0.0, 0.0, 21.74], [-5.15, 0.0, 22.96], [-1.72, 0.0, 22.96], [-3.43, -0.01, 24.21], [-1.72, 1.71, 24.13], [-6.86, -6.86, 24.17], [-5.16, 1.71, 24.15], [-3.41, 1.66, 25.34], [-6.84, -5.14, 25.39], [-8.51, -5.11, 26.44], [-13.68, 0.0, 26.57], [-5.17, 1.65, 26.5], [-3.4, 0.04, 26.73], [-1.54, 0.14, 27.87], [-5.17, -0.06, 27.72], [-5.4, 1.67, 28.67], [-1.98, 1.93, 28.8], [-9.46, 1.72, 7.4], [-13.71, -0.0, 7.68], [-8.6, 0.0, 8.27], [-12.03, 0.0, 8.44], [-6.68, 0.0, 9.92], [-11.95, 1.72, 9.42], [-10.27, 0.0, 9.35], [-8.48, 1.72, 9.61], [-6.86, -5.15, 10.88], [-10.26, 1.72, 10.74], [-12.01, 1.72, 11.96], [-10.3, -0.0, 11.94], [-8.6, 1.72, 12.02], [-6.88, -0.0, 12.13], [-12.03, 0.0, 13.24], [-8.59, -0.0, 13.24], [-3.44, -3.44, 14.45], [-8.59, 1.72, 14.45], [-6.87, 3.44, 14.45], [-5.15, -5.15, 14.45], [-10.31, 1.72, 15.67], [-6.87, 1.72, 15.67], [-8.59, 1.72, 16.88], [-6.87, 3.44, 16.88], [-12.03, 1.72, 16.88], [-3.44, -3.44, 16.88], [-8.59, 3.44, 18.1], [-5.15, -3.44, 18.1], [-6.87, 0.0, 19.31], [-12.03, 1.72, 19.31], [-10.31, -0.0, 19.31], [-8.59, 1.72, 19.31], [-6.87, 1.72, 20.53], [-10.31, 1.72, 20.53], [-5.15, -5.15, 21.74], [-10.31, -0.0, 21.74], [-8.59, 1.72, 21.74], [-6.87, 0.0, 21.74], [-12.03, 0.0, 22.96], [-8.59, -0.0, 22.96], [-10.32, -0.0, 24.14], [-8.59, 1.71, 24.18], [-6.89, -0.0, 24.22], [-5.16, -5.15, 24.23], [-10.32, 1.72, 25.42], [-6.94, 1.68, 25.42], [-8.69, 1.68, 26.6], [-6.92, -0.03, 26.71], [-5.14, -5.1, 26.87], [-10.42, -0.07, 26.54], [-8.72, -0.08, 27.9], [-12.07, -0.09, 27.85], [-10.48, 0.13, 28.89], [-8.36, 1.58, 29.08], [-2.58, -1.72, 7.4], [-6.84, -3.44, 7.68], [-8.6, 3.44, 8.27], [-5.16, -3.44, 8.44], [-6.68, 3.44, 9.92], [-5.08, -1.72, 9.42], [-10.27, 3.44, 9.35], [-8.48, 5.16, 9.61], [-6.86, -1.72, 10.88], [-3.39, -1.72, 10.74], [-5.14, -1.72, 11.96], [-10.3, 3.44, 11.94], [-1.72, -1.72, 12.02], [-6.88, 3.44, 12.13], [-5.15, -3.44, 13.24], [-8.59, 3.44, 13.24], [-3.44, -0.0, 14.45], [-1.72, -1.72, 14.45], [-6.87, 6.87, 14.45], [-5.15, -1.72, 14.45], [-3.44, -1.72, 15.67], [-6.87, 5.15, 15.67], [-1.72, -1.72, 16.88], [-6.87, 6.87, 16.88], [-5.15, -1.72, 16.88], [-3.44, -0.0, 16.88], [-1.72, -0.0, 18.1], [-5.15, -0.0, 18.1], [-6.87, 3.44, 19.31], [-5.15, -1.72, 19.31], [-10.31, 3.44, 19.31], [-1.72, -1.72, 19.31], [-6.87, 5.15, 20.53], [-3.44, -1.72, 20.53], [-5.15, -1.72, 21.74], [-10.31, 3.44, 21.74], [-8.59, 5.15, 21.74], [-6.87, 3.44, 21.74], [-5.15, -3.44, 22.96], [-8.59, 3.44, 22.96], [-10.3, 3.44, 24.14], [-8.57, 5.16, 24.12], [-6.88, 3.43, 24.27], [-5.17, -1.71, 24.14], [-3.39, -1.69, 25.37], [-6.89, 5.17, 25.38], [-8.54, 5.13, 26.44], [-6.9, 3.33, 26.81], [-5.13, -1.64, 26.51], [-3.49, -3.37, 26.52], [-8.65, 3.42, 27.93], [-5.09, -3.22, 27.78], [-10.45, 3.08, 28.8], [-1.8, -1.64, 28.82], [-2.49, -0.59, 40.34], [-5.24, -1.97, 40.6], [-5.24, -1.97, 37.43], [-2.49, -0.59, 37.34], [-2.49, -0.61, 34.24], [-5.23, -1.95, 34.26], [-5.32, -1.54, 29.28], [-2.67, -0.61, 31.05], [-7.99, -3.34, 40.34], [-3.86, 2.16, 40.6], [-3.86, 2.15, 37.43], [-7.99, -3.34, 37.34], [-7.89, -3.37, 34.27], [-3.84, 2.18, 34.36], [-3.84, 2.29, 31.42], [-7.82, -3.42, 30.88], [-5.24, 4.9, 40.34], [-7.99, 3.53, 40.6], [-7.99, 3.53, 37.43], [-5.24, 4.9, 37.34], [-5.27, 4.97, 34.32], [-8.01, 3.51, 34.36], [-8.02, 3.6, 31.38], [-5.23, 5.02, 31.29], [-10.74, 2.16, 40.34], [-6.61, -6.09, 40.6], [-6.61, -6.09, 37.43], [-10.74, 2.16, 37.34], [-10.81, 2.17, 34.22], [-6.64, -6.09, 34.23], [-6.41, -6.39, 29.57], [-10.69, 1.93, 31.06], [-6.61, 0.78, 40.34], [-9.36, -0.59, 40.6], [-9.36, -0.6, 37.43], [-6.61, 0.78, 37.34], [-6.58, 0.76, 34.28], [-9.34, -0.6, 34.43], [-9.19, -0.68, 31.53], [-6.57, 0.89, 31.06]], "relaxed_positions_A": [[-9.46, -1.72, 7.4], [-6.84, 3.43, 7.68], [-8.6, -3.43, 8.27], [-5.16, 3.44, 8.44], [-6.68, -3.44, 9.92], [-11.95, -1.72, 9.42], [-10.27, -3.44, 9.35], [-8.48, -1.72, 9.61], [-6.86, 5.16, 10.88], [-10.26, -1.72, 10.74], [-12.01, -1.72, 11.96], [-10.3, -3.44, 11.94], [-8.6, -1.72, 12.02], [-6.88, -3.44, 12.13], [-5.15, 3.44, 13.24], [-8.59, -3.44, 13.24], [-10.31, 0.0, 14.45], [-8.59, -1.72, 14.45], [-6.87, 0.0, 14.45], [-5.15, 5.15, 14.45], [-10.31, -1.72, 15.67], [-6.87, -1.72, 15.67], [-8.59, -1.72, 16.88], [-6.87, 0.0, 16.88], [-12.03, -1.72, 16.88], [-10.31, 0.0, 16.88], [-8.59, 0.0, 18.1], [-12.03, 0.0, 18.1], [-6.87, -3.44, 19.31], [-12.03, -1.72, 19.31], [-10.31, -3.44, 19.31], [-8.59, -1.72, 19.31], [-6.87, -1.72, 20.53], [-10.31, -1.72, 20.53], [-5.15, 5.15, 21.74], [-10.31, -3.44, 21.74], [-8.59, -1.72, 21.74], [-6.87, -3.44, 21.74], [-5.15, 3.44, 22.96], [-8.59, -3.44, 22.96], [-3.44, 3.45, 24.19], [-8.59, -1.71, 24.11], [-6.88, -3.44, 24.22], [-5.17, 5.16, 24.15], [-10.33, -1.71, 25.33], [-6.89, -1.7, 25.37], [-8.65, -1.8, 26.41], [-6.78, -3.38, 26.7], [-5.22, 5.02, 26.55], [-3.51, 3.36, 26.61], [-8.61, -3.44, 27.56], [-5.14, 3.27, 27.65], [-5.05, 4.73, 28.76], [-8.59, -1.92, 28.78], [-2.58, 1.72, 7.4], [-6.84, -0.0, 7.68], [-1.73, 0.0, 8.27], [-5.16, 0.0, 8.44], [-13.55, 0.0, 9.92], [-5.08, 1.72, 9.42], [-3.4, 0.0, 9.35], [-8.48, -5.15, 9.61], [-6.86, 1.72, 10.88], [-3.39, 1.72, 10.74], [-5.14, 1.72, 11.96], [-3.42, -0.0, 11.94], [-1.72, 1.72, 12.02], [-0.0, -0.0, 12.13], [-5.15, 0.0, 13.24], [-1.72, 0.0, 13.24], [-3.44, 3.44, 14.45], [-1.72, 1.72, 14.45], [-6.87, -3.44, 14.45], [-5.15, 1.72, 14.45], [-3.44, 1.72, 15.67], [-6.87, -5.15, 15.67], [-1.72, 1.72, 16.88], [-6.87, -3.44, 16.88], [-5.15, 1.72, 16.88], [-3.44, 3.44, 16.88], [-8.59, -3.44, 18.1], [-5.15, 3.44, 18.1], [0.0, 0.0, 19.31], [-5.15, 1.72, 19.31], [-3.44, 0.0, 19.31], [-1.72, 1.72, 19.31], [-6.87, -5.15, 20.53], [-3.44, 1.72, 20.53], [-5.15, 1.72, 21.74], [-3.44, 0.0, 21.74], [-1.72, 1.72, 21.74], [0.0, 0.0, 21.74], [-5.15, 0.0, 22.96], [-1.72, 0.0, 22.96], [-3.42, -0.02, 24.22], [-1.73, 1.71, 24.12], [-6.87, -6.85, 24.16], [-5.14, 1.71, 24.14], [-3.42, 1.67, 25.35], [-6.83, -5.14, 25.39], [-8.51, -5.1, 26.44], [-13.68, 0.01, 26.57], [-5.18, 1.65, 26.5], [-3.41, 0.05, 26.74], [-1.56, 0.13, 27.84], [-5.17, -0.06, 27.72], [-5.41, 1.65, 28.67], [-1.97, 1.9, 28.79], [-9.46, 1.72, 7.4], [-13.71, -0.0, 7.68], [-8.6, 0.0, 8.27], [-12.03, 0.0, 8.44], [-6.68, 0.0, 9.92], [-11.95, 1.72, 9.42], [-10.27, 0.0, 9.35], [-8.48, 1.72, 9.61], [-6.86, -5.15, 10.88], [-10.26, 1.72, 10.74], [-12.01, 1.72, 11.96], [-10.3, -0.0, 11.94], [-8.6, 1.72, 12.02], [-6.88, -0.0, 12.13], [-12.03, 0.0, 13.24], [-8.59, 0.0, 13.24], [-3.44, -3.44, 14.45], [-8.59, 1.72, 14.45], [-6.87, 3.44, 14.45], [-5.15, -5.15, 14.45], [-10.31, 1.72, 15.67], [-6.87, 1.72, 15.67], [-8.59, 1.72, 16.88], [-6.87, 3.44, 16.88], [-12.03, 1.72, 16.88], [-3.44, -3.44, 16.88], [-8.59, 3.44, 18.1], [-5.15, -3.44, 18.1], [-6.87, 0.0, 19.31], [-12.03, 1.72, 19.31], [-10.31, 0.0, 19.31], [-8.59, 1.72, 19.31], [-6.87, 1.72, 20.53], [-10.31, 1.72, 20.53], [-5.15, -5.15, 21.74], [-10.31, 0.0, 21.74], [-8.59, 1.72, 21.74], [-6.87, 0.0, 21.74], [-12.03, 0.0, 22.96], [-8.59, 0.0, 22.96], [-10.31, 0.0, 24.13], [-8.58, 1.71, 24.18], [-6.88, 0.0, 24.23], [-5.15, -5.14, 24.24], [-10.32, 1.72, 25.43], [-6.95, 1.68, 25.44], [-8.7, 1.69, 26.6], [-6.92, -0.04, 26.71], [-5.12, -5.1, 26.89], [-10.43, -0.08, 26.53], [-8.73, -0.09, 27.91], [-12.07, -0.09, 27.87], [-10.46, 0.14, 28.89], [-8.35, 1.57, 29.09], [-2.58, -1.72, 7.4], [-6.84, -3.44, 7.68], [-8.6, 3.44, 8.27], [-5.16, -3.44, 8.44], [-6.68, 3.44, 9.92], [-5.08, -1.72, 9.42], [-10.27, 3.44, 9.35], [-8.48, 5.16, 9.61], [-6.86, -1.72, 10.88], [-3.39, -1.72, 10.74], [-5.14, -1.72, 11.96], [-10.3, 3.44, 11.94], [-1.72, -1.72, 12.02], [-6.88, 3.44, 12.13], [-5.15, -3.44, 13.24], [-8.59, 3.44, 13.24], [-3.44, 0.0, 14.45], [-1.72, -1.72, 14.45], [-6.87, 6.87, 14.45], [-5.15, -1.72, 14.45], [-3.44, -1.72, 15.67], [-6.87, 5.15, 15.67], [-1.72, -1.72, 16.88], [-6.87, 6.87, 16.88], [-5.15, -1.72, 16.88], [-3.44, 0.0, 16.88], [-1.72, 0.0, 18.1], [-5.15, 0.0, 18.1], [-6.87, 3.44, 19.31], [-5.15, -1.72, 19.31], [-10.31, 3.44, 19.31], [-1.72, -1.72, 19.31], [-6.87, 5.15, 20.53], [-3.44, -1.72, 20.53], [-5.15, -1.72, 21.74], [-10.31, 3.44, 21.74], [-8.59, 5.15, 21.74], [-6.87, 3.44, 21.74], [-5.15, -3.44, 22.96], [-8.59, 3.44, 22.96], [-10.29, 3.44, 24.13], [-8.56, 5.16, 24.12], [-6.87, 3.42, 24.3], [-5.17, -1.72, 24.14], [-3.39, -1.7, 25.37], [-6.88, 5.16, 25.39], [-8.53, 5.16, 26.44], [-6.9, 3.33, 26.85], [-5.12, -1.63, 26.51], [-3.5, -3.36, 26.51], [-8.64, 3.41, 27.98], [-5.08, -3.22, 27.79], [-10.44, 3.08, 28.81], [-1.82, -1.62, 28.81], [-2.49, -0.58, 40.39], [-5.24, -1.96, 40.66], [-5.23, -1.96, 37.49], [-2.49, -0.58, 37.4], [-2.5, -0.6, 34.29], [-5.23, -1.96, 34.3], [-5.36, -1.54, 29.27], [-2.7, -0.59, 31.04], [-7.99, -3.33, 40.39], [-3.86, 2.17, 40.66], [-3.86, 2.17, 37.49], [-7.99, -3.33, 37.4], [-7.89, -3.36, 34.33], [-3.84, 2.18, 34.37], [-3.86, 2.32, 31.42], [-7.84, -3.43, 30.89], [-5.24, 4.92, 40.39], [-7.99, 3.54, 40.66], [-7.98, 3.54, 37.49], [-5.24, 4.92, 37.4], [-5.27, 4.96, 34.37], [-8.0, 3.53, 34.38], [-8.04, 3.62, 31.38], [-5.23, 5.04, 31.31], [-10.74, 2.17, 40.39], [-6.61, -6.08, 40.66], [-6.61, -6.08, 37.49], [-10.73, 2.17, 37.4], [-10.8, 2.17, 34.27], [-6.64, -6.08, 34.3], [-6.36, -6.35, 29.59], [-10.68, 1.93, 31.09], [-6.61, 0.79, 40.39], [-9.36, -0.58, 40.66], [-9.36, -0.58, 37.49], [-6.61, 0.79, 37.4], [-6.58, 0.77, 34.33], [-9.33, -0.6, 34.46], [-9.18, -0.67, 31.55], [-6.58, 0.9, 31.1]], "largest_force_eV_per_A": 0.016}, "notes_on_the_results": {"warnings": ["LiZnN's bare levels, and so the dipole, are those of its partly filled plane, and may be far from a real surface's. So may the line-up, where the crystals hardly bond.", "YSb has few states at its Fermi level, which its faces, strain or doping can therefore move, and it's calculated without spin–orbit coupling. On this k-mesh its slab shows a gap of 0.11 eV, within which that level is unsure, and the standard errors allow half of it.", "The joined cell has rearranged, moving an atom of Li in LiZnN by 2.6 Å and an atom of Y in YSb by 2.0 Å, and another search could end elsewhere.", "Alone, the slab of LiZnN has rearranged, moving an atom of Li by 2.2 Å. Its bare levels are that slab's, and the work is measured against it."]}, "run_times": ["structure search with the learned potential PET-MAD and D3 (256 atoms): 1,020 s on 16 vCPUs (AMD EPYC).", "r²SCAN+rVV10 potentials and edges of a bulk crystal in our DFT code (3 atoms): 3 s on 16 vCPUs (AMD EPYC).", "HSE06 band edges of a bulk crystal in our DFT code (3 atoms): 5 s on 16 vCPUs (AMD EPYC).", "r²SCAN+rVV10 relaxation of a slab in our DFT code, 3 runs (40 to 256 atoms): 57 to 930 s each on 16 vCPUs (AMD EPYC, Intel Xeon).", "r²SCAN+rVV10 single point of a slab in our DFT code (256 atoms): 308 s on 60 vCPUs (AMD EPYC).", "r²SCAN+rVV10 single point of a slab in our DFT code, 2 runs (40 to 216 atoms): 23 to 490 s each on 16 vCPUs (Intel Xeon)."]}